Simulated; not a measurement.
{"material": "amorphous Ge₃₀Si₁₅Se₄₉.₅S₅.₅", "family": "chalcogenide glasses", "design": {"Ge": 30, "As": 0, "Sb": 0, "Si": 15, "Ga": 0, "chalcogens": {"Se": 90, "S": 10}}, "nominal_atomic_percent": {"Ge": 30, "Si": 15, "Se": 49.5, "S": 5.5}, "method": "One small cell of this glass, which a learned potential quenched from the melt. r²SCAN-D3 in the DFT code relaxed the atoms without spin, in a cell whose volume the potential had set, and HSE06 was run on the result. A gap lies between a cell's highest filled and lowest empty levels at Γ. The gap without tail states leaves about four orbitals per hundred atoms out of each band. The formation energy is from the elements' crystals, with no correction. The quench is many orders of magnitude faster than any real melt's, and the glass has no hydrogen or pores, so a deposited film may be denser or lighter. This composition may crystallise or unmix when it is really melted. In tests r²SCAN-D3 lowered the potential's resting cells by 20 to 75 meV/atom, so the potential's structures are approximate.", "check_against_measurements": "None of these values has been checked against measurements.", "atoms_in_the_cell": {"Ge": 24, "S": 4, "Se": 39, "Si": 12}, "shows_crystalline_order": false, "formation_energy_ev_per_atom": -0.227, "r2scan_gap_ev": 1.334, "r2scan_gap_without_tail_states_ev": 1.829, "hse06_gap_ev": 1.715, "hse06_gap_without_tail_states_ev": 2.24, "relaxation": {"converged": true, "steps": 15, "energy_change_ev": -2.864, "largest_force_left_ev_per_angstrom": 0.031}, "structure_from_the_learned_potential": {"cubic_cell_side_angstrom": 13.105, "positions_angstrom": {"Ge": [[12.138, 6.906, 9.323], [0.37, 5.81, 11.282], [3.608, 9.579, 2.152], [9.952, 0.154, 0.689], [2.519, 8.564, 7.377], [7.177, 4.504, 4.291], [11.249, 4.838, 1.17], [4.58, 0.416, 10.404], [0.841, 0.198, 7.083], [7.654, 12.49, 7.413], [10.316, 3.083, 2.725], [5.58, 2.647, 10.774], [7.867, 1.624, 3.416], [1.283, 1.367, 12.406], [3.808, 13.06, 3.095], [5.805, 4.43, 8.994], [2.875, 11.02, 12.124], [2.818, 5.411, 11.069], [2.226, 0.102, 9.432], [10.994, 11.697, 8.896], [2.348, 2.893, 3.247], [1.728, 3.786, 7.685], [0.385, 5.945, 1.913], [4.139, 3.866, 12.549]], "S": [[3.217, 10.822, 7.429], [7.78, 12.805, 1.936], [1.0, 12.288, 11.21], [1.319, 9.206, 5.131]], "Se": [[10.88, 8.389, 10.794], [4.514, 10.619, 4.128], [12.441, 2.212, 7.019], [6.728, 3.56, 6.785], [11.972, 1.908, 11.938], [11.019, 11.577, 2.232], [9.454, 11.723, 11.864], [6.888, 6.925, 4.376], [7.487, 7.392, 11.133], [5.563, 9.184, 0.861], [0.307, 9.132, 8.574], [9.006, 6.108, 7.727], [9.27, 0.388, 5.054], [8.072, 10.068, 4.106], [3.129, 7.262, 2.489], [12.377, 1.794, 3.203], [9.425, 0.69, 8.748], [8.962, 10.369, 7.983], [3.609, 7.621, 11.603], [10.066, 4.7, 10.645], [1.817, 10.811, 1.295], [11.963, 11.816, 6.424], [9.589, 6.531, 0.838], [4.282, 12.985, 12.71], [1.686, 12.82, 4.654], [1.883, 4.027, 1.058], [7.631, 1.943, 11.833], [5.696, 5.304, 0.601], [11.19, 8.326, 5.46], [1.174, 4.593, 4.807], [6.405, 11.969, 9.795], [0.275, 7.398, 13.049], [6.062, 8.036, 7.82], [3.582, 5.459, 8.712], [1.88, 2.429, 10.151], [3.408, 2.054, 7.124], [10.501, 4.4, 4.789], [4.539, 4.206, 3.987], [5.631, 0.717, 4.759]], "Si": [[9.178, 9.286, 5.951], [12.732, 9.661, 6.447], [7.171, 6.448, 9.08], [4.442, 7.201, 0.571], [11.827, 4.167, 12.038], [12.453, 3.234, 4.957], [2.643, 10.908, 5.422], [9.617, 6.721, 11.659], [8.204, 0.079, 10.647], [9.139, 11.938, 3.383], [4.95, 2.719, 5.635], [7.768, 7.522, 6.385]]}}, "structure_relaxed_by_dft": {"cubic_cell_side_angstrom": 13.105, "positions_angstrom": {"Ge": [[12.158, 6.363, 9.213], [0.583, 5.49, 11.195], [3.881, 9.527, 2.109], [9.675, 0.375, 0.626], [2.681, 8.916, 7.378], [6.936, 4.32, 4.277], [11.513, 5.298, 0.886], [4.506, 0.48, 10.373], [0.919, 0.309, 6.988], [7.559, 12.177, 7.407], [10.631, 3.55, 2.644], [5.559, 2.675, 10.851], [7.128, 1.527, 2.897], [1.133, 1.18, 12.65], [3.178, 0.948, 2.921], [5.826, 4.286, 8.971], [3.091, 10.987, 12.022], [3.047, 5.191, 11.322], [2.053, 0.141, 9.583], [10.915, 11.638, 8.885], [1.909, 3.162, 3.529], [1.603, 3.887, 8.001], [0.881, 6.495, 2.29], [4.262, 3.528, 12.863]], "S": [[3.28, 11.271, 7.196], [7.455, 12.45, 1.916], [1.027, 12.199, 11.426], [1.386, 9.304, 5.197]], "Se": [[11.038, 8.148, 10.521], [4.648, 10.355, 4.193], [12.283, 2.27, 7.316], [6.681, 3.244, 6.851], [11.81, 1.733, 11.997], [10.926, 11.865, 2.133], [9.505, 11.83, 11.814], [7.519, 6.701, 4.042], [7.444, 7.258, 10.867], [5.871, 9.069, 0.889], [0.486, 9.234, 8.574], [9.021, 5.91, 7.606], [8.919, 0.989, 4.556], [8.226, 10.285, 4.36], [3.433, 7.196, 2.51], [12.543, 2.081, 3.479], [9.334, 0.564, 8.542], [8.951, 10.098, 8.162], [3.602, 7.483, 11.799], [10.335, 4.637, 10.382], [2.073, 10.609, 1.174], [11.823, 11.804, 6.386], [9.438, 6.436, 0.507], [4.38, 13.014, 12.681], [1.531, 12.667, 4.205], [1.666, 4.321, 1.466], [7.769, 2.036, 11.584], [5.952, 5.156, 0.683], [11.319, 8.218, 5.676], [1.098, 4.73, 5.314], [6.411, 11.969, 9.772], [0.082, 7.042, 13.096], [5.991, 7.659, 7.379], [3.655, 5.396, 8.879], [1.959, 2.397, 10.564], [3.153, 2.039, 7.271], [10.466, 4.59, 4.882], [4.361, 4.546, 4.507], [5.118, 0.813, 4.575]], "Si": [[9.282, 9.205, 6.05], [12.762, 9.743, 6.53], [7.144, 6.31, 8.838], [4.772, 7.057, 0.57], [11.964, 3.999, 12.007], [12.296, 3.38, 5.355], [2.753, 11.045, 5.176], [9.606, 6.633, 11.367], [8.228, 0.074, 10.55], [9.052, 12.169, 3.324], [4.71, 2.736, 5.776], [7.906, 7.315, 6.166]]}}, "run_times": ["a learned potential's quench at 0.5 K/ps in LAMMPS, 4 melts to a run, 4 runs (400 atoms): 7,308 to 13,589 s each on 4 vCPUs (AMD EPYC).", "a learned potential's quench of 6 small cells in LAMMPS (79 atoms): 522 s on 4 vCPUs (AMD EPYC).", "r²SCAN-D3 relaxation, 6 runs (79 to 81 atoms): 134 to 366 s each on 16 vCPUs (AMD EPYC, Intel Xeon).", "r²SCAN-D3 single point, 6 runs (79 to 81 atoms): 14 to 17 s each on 16 vCPUs (AMD EPYC, Intel Xeon).", "HSE06 single point, 6 runs (79 to 81 atoms): 28 to 45 s each on 16 vCPUs (AMD EPYC, Intel Xeon)."]}